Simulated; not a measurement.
{"material": "Pnma Ir₃Si₄(100) on Pnma Sb₂S₃(100)", "family": "metals on semiconductors and insulators", "design": {"substrate": "Sb2S3", "film": "Ir3Si4", "fit": 1}, "method": "One abrupt interface between two stoichiometric slabs in vacuum, at 0 K, with the film strained to the substrate. Indices are on the axes of each space group's standard setting. Each crystal was relaxed beforehand in r²SCAN+rVV10 in VASP. The learned potential PET-MAD ranked its faces and endings, and with D3 chose the arrangement, and but for magnetic metals and some other magnets set the film's thinning and inner displacements and each slab's far face, which DFT holds as they are. r²SCAN+rVV10 in our DFT code (PAW, 480 eV, dipole correction) relaxed up to 6 Å on each side of the interface, and the same atoms of each slab alone, for up to three pairs of endings. The values are those of the pair with the highest work of separation less the cost of its two cuts, which is the potential's less what the bare slabs gain in DFT. Band edges are those of the unstrained bulk crystals in HSE06, plus any spin–orbit shift from r²SCAN in VASP, lined up by the atoms' potentials in each slab's middle, and followed to the interface along any field there.", "check_against_measurements": {"summary": "The barriers were compared with published measurements on 249 pairs, whatever face was measured and with a pair's two barriers related by its measured gap, and were 0.45 eV off for electrons and 0.53 for holes (root mean square), with the largest misses on wide gaps. Their differences between two substrates under one metal beat predicting none, though for electrons only narrowly without the gaps of over 5 eV, but those between two metals on one substrate didn't: they were 0.44 eV off against 0.38, though 70% of those measured at 0.2 eV or more had the right sign. The works were compared with those of 62 pairs, mostly from liquid drops on ceramics or glass and then raised by 28% (the median by which the solid metals' calculated surface energies exceed their liquids' measured surface tensions), and were 0.76 J/m² too high on average, most of all on nitrides, SiC and diamond, and their differences were worse than predicting none (1.04 against 0.54 J/m²). The dipole is unchecked. Where two metals' barriers were calculated to differ by 0.65 eV or more, the measured difference was typically a third of that, so a ranking of metals is the calculation's, and may not hold in real contacts. The 25 electron barriers that were calculated at 0.6 eV or less, with 1.5 eV or more for holes, were 0.5 eV too low on average. About a fifth of the library was added after this comparison: most of its magnets, ordered alloys and semimetals, every crystal of over 24 atoms, and those with Pr, Nd or a noble gas. Eleven electron barriers with those metals, seven of them Cr's, were then 0.77 eV off, or 0.43 without Cr on BN, which was 2.2 eV too low. Three more were stopped unfinished.", "properties": {"electron barrier": {"bar": "missed, with an error in a change of substrate of 0.63 eV, against a bar of 0.40 and 1.31 for predicting no change", "least_change_taken_as_resolved": "0.65 eV"}, "hole barrier": {"bar": "missed, with an error in a change of substrate of 0.80 eV, against a bar of 0.40 and 1.71 for predicting no change", "least_change_taken_as_resolved": "0.8 eV"}}, "failed": {"a barrier's change between two metals on one substrate": "an error of 0.44 eV, against a bar of 0.40 and 0.38 for predicting no change", "work of separation": "an error in a change of 1.04 J/m², against a bar of 0.45 and 0.54 for predicting no change"}}, "known_limit": "Against measurements of liquid metals on crystals with a gap, this method's works of separation did worse than predicting no change. They are those of ideal, clean faces, and can be many times the measured ones, above all on diamond, SiC and nitrides.", "warnings": ["Only those faces of Ir₃Si₄ that have small cells were tried, so it may have one of lower energy.", "Nothing tests how far the two crystals would react in time, or whether this interface could be grown. Other faces, endings or oxygen contents can give very different values."], "substrate": {"formula": "Sb2S3", "space_group": "Pnma", "lattice_lengths_A": [11.443, 3.839, 11.22], "face": "(100)", "cells_in_the_ending": 1, "outer_planes_before_relaxing": "S, SbS at 0.8 Å, SbS at 1.9 Å, SbS at 2.8 Å", "on_the_relaxed_bare_face": "each element's outermost atom lies at a depth of 0.0 Å for S and 0.7 Å for Sb", "hse06_gap_eV": 1.78, "r2scan_rvv10_gap_without_spin_orbit_coupling_eV": 1.47, "spin_orbit_coupling_included": true, "bare_ionisation_energy_eV": 5.78, "bare_electron_affinity_eV": 4.0}, "film": {"formula": "Ir3Si4", "space_group": "Pnma", "lattice_lengths_A": [18.859, 3.691, 5.79], "face": "(100)", "cells_in_the_ending": 1, "outer_planes_before_relaxing": "Si, Ir at 0.3 Å, Ir at 1.5 Å, Si at 1.9 Å", "on_the_relaxed_bare_face": "each element's outermost atom lies at a depth of 0.0 Å for Si and 0.3 Å for Ir", "note": "The lattice lengths are the unstrained crystal's, and the bare levels the strained film's.", "bare_work_function_eV": 4.78}, "fit": "2 cells of Ir₃Si₄(100) on 1 of Sb₂S₃(100), with [010] along [010], in 43.1 Å² and 96 atoms; the film is strained by +4.0% and −3.1% in the plane and −0.4% along its normal", "values": {"electron_barrier_eV": 0.55, "hole_barrier_eV": 1.24, "work_of_separation_J_per_m2": 1.05, "shortest_distance_across_A": 2.18, "interface_dipole_eV": 0.23}, "standard_errors": {}, "definitions": {"electron_barrier_eV": "The substrate's conduction edge less the Fermi level.", "hole_barrier_eV": "The Fermi level less the substrate's valence edge.", "work_of_separation_J_per_m2": "The energy to part the interface into two relaxed slabs, with the film still strained.", "shortest_distance_across_A": "The shortest distance between an atom of the substrate and one of the film.", "interface_dipole_eV": "How far joining raises the film's levels against the substrate's, from where a common vacuum level puts them."}, "search": ["the learned potential PET-MAD, with D3's dispersion, relaxed 48 placings of 3 pairs of endings, and has a work of separation of 1.22 J/m² for this one", "Sb₂S₃ ends, before relaxing and in one cell of its face, in S, SbS at 0.8 Å, SbS at 1.9 Å, SbS at 2.8 Å", "Ir₃Si₄ ends, before relaxing and in one cell of its face, in Si, Ir at 0.3 Å, Ir at 1.5 Å, Si at 1.9 Å"], "other_endings": ["in the same DFT with Ir₃Si₄ ending in Si, Si at 1.0 Å, Ir₂ at 1.6 Å, Si at 2.6 Å, which ranks 0.04 J/m² behind: electron barrier 0.39 eV, hole barrier 1.40 eV, dipole +0.23 eV and work of separation 1.01 J/m², with a bare work function of 4.61 eV for Ir₃Si₄ and Si–S nearest across (its joined cell's furthest atom, of S, moved 0.53 Å)", "in the same DFT with Ir₃Si₄ ending in Si, Ir₂ at 1.0 Å, Si at 1.6 Å, Si at 2.6 Å, which ranks 0.11 J/m² behind: electron barrier 0.47 eV, hole barrier 1.31 eV, dipole +0.44 eV and work of separation 0.91 J/m², with a bare work function of 4.91 eV for Ir₃Si₄ and Si–S nearest across (its joined cell's furthest atom, of S, moved 0.60 Å)"], "bonding": "shortest distance across 2.18 Å (Si–S, the film's atom first); contacts within 1.17 times their covalent radii and 0.7 Å of both atoms' shortest: Si–S 2.3 per nm² at 2.18 Å, Ir–S 2.3 per nm² at 2.43 Å, Ir–Sb 2.3 per nm² at 2.69 Å", "structure": {"cell_A": [[3.839, 0.0, 0.0], [0.0, 11.22, 0.0], [0.0, 0.0, 56.0]], "symbols": "S Sb S S Sb Sb S S Sb S S Sb S S Sb Sb S S Sb S S Sb S S Sb Sb S S Sb S S Sb S S Sb Sb S S Sb S Si Si Ir Ir Si Si Ir Ir Si Si Si Ir Ir Si Si Si Ir Ir Si Si Ir Ir Si Si Si Ir Ir Si Si Si Ir Ir Si Si Ir Ir Si Si Si Ir Ir Si Si Si Ir Ir Si Si Ir Ir Si Si Si Ir Ir Si", "substrate_atoms": 40, "positions_from_the_learned_potential_A": [[0.95, 2.08, 7.5], [2.87, 0.43, 8.19], [2.87, 4.95, 8.24], [0.96, 9.77, 9.31], [0.95, 3.83, 9.43], [2.87, 7.6, 10.18], [2.87, 1.31, 10.46], [0.95, 6.25, 11.21], [0.95, 10.8, 11.55], [2.87, 9.02, 12.23], [0.96, 3.47, 13.23], [2.88, 5.22, 13.88], [2.88, 0.68, 14.15], [0.96, 6.98, 15.0], [0.96, 1.95, 15.25], [2.88, 9.27, 15.9], [2.88, 4.24, 16.15], [0.96, 10.54, 17.0], [0.96, 6.0, 17.27], [2.88, 7.75, 17.92], [0.96, 2.14, 18.95], [2.88, 0.39, 19.6], [2.88, 4.93, 19.87], [0.96, 9.85, 20.72], [0.96, 3.66, 20.97], [2.88, 7.56, 21.62], [2.88, 1.37, 21.87], [0.96, 6.29, 22.72], [0.96, 10.83, 22.99], [2.88, 9.08, 23.64], [0.97, 3.36, 24.67], [2.89, 5.28, 25.22], [2.88, 0.64, 25.79], [0.97, 6.77, 26.37], [0.96, 2.06, 26.76], [2.88, 9.55, 27.24], [2.88, 4.18, 27.51], [0.96, 10.54, 28.71], [0.97, 5.66, 28.74], [2.88, 7.53, 28.95], [2.88, 5.67, 48.5], [0.97, 8.57, 47.58], [2.89, 7.41, 46.95], [0.97, 10.87, 47.08], [2.89, 9.7, 46.08], [0.97, 6.94, 45.24], [2.88, 8.15, 44.21], [0.96, 10.31, 44.24], [2.88, 5.87, 43.66], [0.96, 8.48, 42.65], [0.96, 5.47, 41.89], [2.88, 7.01, 41.55], [0.96, 9.19, 40.35], [2.88, 10.73, 40.02], [2.88, 7.71, 39.25], [0.96, 10.34, 38.25], [2.88, 5.92, 37.68], [0.96, 8.07, 37.64], [2.88, 9.27, 36.67], [0.96, 6.46, 35.84], [2.88, 5.27, 34.89], [0.96, 8.74, 34.87], [2.88, 7.56, 34.3], [0.96, 10.57, 33.27], [0.96, 8.0, 32.51], [2.88, 6.57, 32.21], [0.96, 9.92, 31.03], [2.88, 8.58, 30.87], [2.88, 0.06, 48.5], [0.97, 2.96, 47.58], [2.89, 1.8, 46.95], [0.97, 5.26, 47.08], [2.89, 4.09, 46.08], [0.97, 1.33, 45.24], [2.88, 2.54, 44.21], [0.96, 4.7, 44.24], [2.88, 0.26, 43.66], [0.96, 2.87, 42.65], [0.96, 11.08, 41.89], [2.88, 1.4, 41.55], [0.96, 3.58, 40.35], [2.88, 5.12, 40.02], [2.88, 2.1, 39.25], [0.96, 4.73, 38.25], [2.88, 0.31, 37.68], [0.96, 2.46, 37.64], [2.88, 3.66, 36.67], [0.96, 0.86, 35.83], [2.88, 10.89, 34.85], [0.96, 3.13, 34.85], [2.88, 1.94, 34.25], [0.96, 4.99, 33.29], [0.96, 2.4, 32.49], [2.88, 1.0, 32.12], [0.96, 4.34, 31.04], [2.88, 3.01, 30.83]], "relaxed_positions_A": [[0.95, 2.08, 7.5], [2.87, 0.43, 8.19], [2.87, 4.95, 8.24], [0.96, 9.77, 9.31], [0.95, 3.83, 9.43], [2.87, 7.6, 10.18], [2.87, 1.31, 10.46], [0.95, 6.25, 11.21], [0.95, 10.8, 11.55], [2.87, 9.02, 12.23], [0.96, 3.47, 13.23], [2.88, 5.22, 13.88], [2.88, 0.68, 14.15], [0.96, 6.98, 15.0], [0.96, 1.95, 15.25], [2.88, 9.27, 15.9], [2.88, 4.24, 16.15], [0.96, 10.54, 17.0], [0.96, 6.0, 17.27], [2.88, 7.75, 17.92], [0.96, 2.14, 18.95], [2.88, 0.39, 19.6], [2.88, 4.93, 19.87], [0.96, 9.85, 20.72], [0.96, 3.66, 20.97], [2.88, 7.56, 21.62], [2.88, 1.37, 21.87], [0.96, 6.29, 22.72], [0.96, 10.83, 22.99], [2.88, 9.08, 23.64], [0.96, 3.4, 24.66], [2.88, 5.35, 25.27], [2.88, 0.63, 25.75], [0.96, 6.84, 26.37], [0.96, 2.06, 26.69], [2.88, 9.51, 27.35], [2.88, 4.18, 27.53], [0.96, 10.55, 28.8], [0.96, 5.6, 28.8], [2.88, 7.53, 29.0], [2.89, 5.64, 48.61], [0.97, 8.55, 47.69], [2.89, 7.39, 47.06], [0.97, 10.84, 47.19], [2.89, 9.68, 46.19], [0.97, 6.92, 45.35], [2.88, 8.13, 44.32], [0.96, 10.28, 44.35], [2.88, 5.85, 43.77], [0.97, 8.46, 42.76], [0.96, 5.45, 41.99], [2.89, 6.99, 41.66], [0.96, 9.16, 40.46], [2.88, 10.7, 40.13], [2.88, 7.69, 39.36], [0.96, 10.32, 38.36], [2.88, 5.89, 37.78], [0.96, 8.04, 37.75], [2.88, 9.24, 36.78], [0.96, 6.44, 35.94], [2.88, 5.25, 34.99], [0.96, 8.69, 34.97], [2.88, 7.52, 34.4], [0.96, 10.5, 33.33], [0.96, 7.94, 32.61], [2.88, 6.5, 32.34], [0.96, 9.82, 31.12], [2.88, 8.47, 30.97], [2.89, 0.03, 48.61], [0.97, 2.94, 47.69], [2.89, 1.78, 47.06], [0.97, 5.23, 47.19], [2.89, 4.07, 46.19], [0.97, 1.31, 45.35], [2.88, 2.52, 44.32], [0.96, 4.67, 44.35], [2.88, 0.24, 43.77], [0.97, 2.85, 42.76], [0.96, 11.06, 41.99], [2.89, 1.38, 41.66], [0.96, 3.55, 40.46], [2.88, 5.09, 40.13], [2.88, 2.08, 39.36], [0.96, 4.71, 38.36], [2.88, 0.28, 37.78], [0.96, 2.43, 37.75], [2.88, 3.63, 36.78], [0.96, 0.83, 35.92], [2.88, 10.86, 34.96], [0.96, 3.07, 34.94], [2.88, 1.9, 34.34], [0.96, 4.93, 33.37], [0.96, 2.32, 32.56], [2.88, 0.95, 32.22], [0.96, 4.26, 31.13], [2.88, 2.96, 30.9]], "largest_force_eV_per_A": 0.03}, "run_times": ["structure search with the learned potential PET-MAD and D3 (96 atoms): 291 s on 16 vCPUs (AMD EPYC).", "r²SCAN+rVV10 potentials and edges of a bulk crystal in our DFT code (20 atoms): 6 s on 16 vCPUs (AMD EPYC).", "HSE06 band edges of a bulk crystal in our DFT code (20 atoms): 18 s on 16 vCPUs (AMD EPYC).", "r²SCAN+rVV10 relaxation of a slab in our DFT code, 7 runs (40 to 96 atoms): 77 to 841 s each on 16 vCPUs (Intel Xeon).", "r²SCAN+rVV10 single point of a slab in our DFT code, 7 runs (40 to 96 atoms): 55 to 654 s each on 16 vCPUs (AMD EPYC, Intel Xeon)."]}